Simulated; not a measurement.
{"formula": "NiZr6Br15", "space_group": "Im-3m", "property": "orbital make-up of the electronic states", "method": {"name": "r²SCAN+rVV10, with Löwdin's projections of the states", "program": "our DFT code", "known_error": "In our tests on 61 crystals, our DFT code and VASP agreed within 0.05 eV on a centre and 1 point on a share nine times in ten, but another choice of orbitals often changes a share by 10 to 60% of itself, and typically moves a centre by 0.1 eV, or by 0.3 for an early metal's d and 0.7 for a metal's p."}, "notes": ["Our DFT code projects the states on free atoms' orbitals, made orthogonal by Löwdin's method, and our own script averages over energy, so counts and shares are approximate.", "A shell's centre is the mean energy of the middle 80% of its filled states, over all its element's atoms, and its marks are the means around their 10% and 90% points. Its count includes its share of the bonds, so a formally empty shell has one too.", "Energies are from the Fermi level, and states are counted down to −12 eV, or −17 for Zr 4d and Br 4p. A shell may have gaps between its marks, so its centre is a mean and needn't be a level. Weight in a distant band can pull a mark far out, and the centre too.", "Densities of states are of both spins, and are converged to about 5%, except beside narrow peaks and in dips. Those at the Fermi level are averaged over about 0.1 eV, so beside a steep edge they take in its tail.", "The rest of the states lies in shells that aren't named, such as most elements' outer s, or in no orbital, as between the atoms. Most metals' empty p shells aren't projected on, so their neighbours' counts and shares take in part of that weight.", "These states are calculated without spin–orbit coupling, which would split Br 4p.", "The remaining notes are on the crystal's structure and ground state.", "Without a U, r²SCAN+rVV10 can turn an insulating oxide or halide with moments into a metal.", "r²SCAN+rVV10 can give a metal moments that are too large, or that the real one lacks, and can choose the wrong order."], "structure": {"cell": {"a": 10.672}, "sites": [["Ni", "2a", 0, 0, 0], ["Zr", "12e", 0.2351, 0, 0], ["Br", "6b", 0, 0.5, 0.5], ["Br", "24h", 0, 0.2507, 0.2507]], "relaxed_in": "r²SCAN+rVV10", "starting_structure": "a guess, made by putting other elements into another crystal's structure, and relaxing or resizing it with learned potentials"}, "values": {"filled_shells": {"Ni 3d": {"electrons_per_atom": 8.6, "centre_eV": -3.46, "lower_mark_eV": -4.3, "upper_mark_eV": -3.0}, "Zr 4d": {"electrons_per_atom": 2.8, "centre_eV": -3.82, "lower_mark_eV": null, "upper_mark_eV": -1.1}, "Br 4p": {"electrons_per_atom": 5.3, "centre_eV": -4.44, "lower_mark_eV": -5.9, "upper_mark_eV": -3.1}}, "states_at_the_fermi_level_per_eV_per_atom": 0.41, "mean_states_per_eV_per_atom_in_ranges_from_the_fermi_level": {"−1.5 to 0 eV": 0.21, "−0.3 to 0 eV": 0.15, "0 to 0.3 eV": 0.5, "0 to 1.5 eV": 0.7}, "shares_at_the_fermi_level_percent": {"Zr 4d": 74, "Ni 3d": 16, "Br 4p": 9, "the rest": 2}, "states_at_the_fermi_level_per_eV_per_atom_of_its_element": {"Ni 3d": 1.42, "Zr 4d": 1.12, "Br 4p": 0.053}}, "ground_state": {"method": "r²SCAN+rVV10", "program": "our DFT code", "energy_above_hull_meV_per_atom": 0, "magnetic_order": "ferromagnetic"}, "notes_on_the_results": {"notes": ["Part of Zr 4d lies far down, among the s bands, which pull its lower mark down to −8.7 eV, so that isn't given as a value.", "Within 1.5 eV of the Fermi level the density of states, per eV and atom and averaged over about 0.1 eV, is highest (1.92) at +1.15 eV. It stays above half of that from +0.98 to +1.38 eV. Unaveraged, it is under 0.002, as in a gap or a very light band, from about −0.98 to −0.23 eV.", "The remaining notes are on the crystal's structure and ground state.", "The ground state's Fermi level lies about 0.2 eV above a gap of about 0.8 eV, with 1 electron between them for every 22 atoms."]}, "run_times": {"this_property": ["Our DFT code, r²SCAN+rVV10 single point with density of states (22 atoms, 5×5×5 k-mesh, 9×9×9 k-mesh for the density of states, spin-polarised): 34 s on 16 vCPUs (AMD EPYC)."]}}